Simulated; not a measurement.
{"property": "segregation of a dopant, solute or vacancy to a planar fault", "host": "Ge", "host_structure": "diamond-cubic", "fault": "coherent twin boundary on (1 1 1)", "guest": "In on a site of Ge, at a charge of −1", "series": ["Guests on sites of Ge at the coherent twin boundary on (1 1 1) in diamond-cubic Ge"], "definition": "A segregation energy is that of the cell with the guest at a site, less that with it at the reference, 7.8 Å from the fault's middle. A negative one means that the fault binds the guest. The cell has a uniform background of opposite charge, and no free carriers. The record is for this charge alone, which needn't be the stable one.", "method": "r²SCAN in VASP 6.6.1, with plane waves and PAW, in a fixed periodic cell of 240 sites, in which the faults lie 16 Å apart and the guest 13.9 Å from its images. The learned potential PET-MAD, which knows no charge, relaxed 20 starts, with the guest or its neighbours pushed off each site. r²SCAN relaxed every atom, from each ideal site, shaken and without symmetry. It took the PAW files Ge and In_d, and our own optimiser moved the atoms. Any Bader charges are critic2's, on VASP's grid, and any moments are within the PAW spheres. The plane waves had a cutoff of 350 eV, with Gaussian smearing of 0.01 eV, and energies are taken to zero width. The k-mesh was 2×2×1, shifted off Γ. Each final structure was run with and without spin, unless it had closed shells and a gap of over 0.4 eV, and the lower state kept. HSE06 and PBEsol repeated the main sites as single points on r²SCAN's structures, at 350 and 350 eV. The structures were scaled by 1.004 for PBEsol, which brings the pure host to that functional's own volume. HSE06 began from r²SCAN's spin, at the one k-point (¼, ¼, ¼) and with a coarser grid for the orbitals, and its energies add r²SCAN's change from those to its own mesh and grid. There is no spin–orbit coupling, and no vibration or temperature. Neighbours are listed out to 3.00 Å, or to 1.22 times the nearest one's distance if that is more. The clean fault's and the perfect crystal's values are from smaller cells, with their own meshes and cutoffs. VASP's warning BRMIX is harmless where it comes from starting a charged cell with neutral atoms' densities.", "known_errors": "No segregation energy has been checked against a measurement. Wider or longer cells moved ten guests' energies by 0.003 eV (3%) on average, and at most by 0.019. A search with about three times the starts, and harder shakes, changed one of 32 cases drawn at random by over 0.01 eV: an interstitial H, by 0.08. None of those guests had a lone pair. Any checks and tests that are quoted were made in another program, our DFT code, on like cells. On 33 cases in semiconductors, the two programs' segregation energies differed on average by 0.005 eV (2%) in r²SCAN and 0.004 (2%) in HSE06, and at most by 0.04 of 1.5 eV.", "segregation_energy_on_the_site_nearest_the_fault's_middle_eV": {"r2SCAN": -0.025, "HSE06": -0.024, "PBEsol": -0.016}, "agreement": "The methods agree on the sign. They span 0.009, or 42% of their mean size.", "sites": [{"height_ang": -1.24, "segregation_energy_eV": {"r2SCAN": -0.025, "HSE06": -0.024, "PBEsol": -0.016}, "r2SCAN": {"without_the_guest": {"stacking": "hexagonal", "neighbours_ang": "3 Ge at 2.460, 1 Ge at 2.479"}, "neighbours_ang": "3 Ge at 2.563, 1 Ge at 2.578", "move_off_the_site_ang": 0.01, "bader_charge_e": 0.4, "gap_on_a_mesh_that_misses_the_band_edges_eV": 0.73}}, {"height_ang": -2.06, "segregation_energy_eV": {"r2SCAN": 0.0, "HSE06": 0.001, "PBEsol": 0.005}, "r2SCAN": {"without_the_guest": {"stacking": "cubic", "neighbours_ang": "4 Ge at 2.459"}, "neighbours_ang": "4 Ge at 2.563", "move_off_the_site_ang": 0.0, "bader_charge_e": 0.4, "gap_on_a_mesh_that_misses_the_band_edges_eV": 0.73}}, {"height_ang": -4.52, "segregation_energy_eV": {"r2SCAN": 0.003}, "r2SCAN": {"without_the_guest": {"stacking": "cubic", "neighbours_ang": "4 Ge at 2.458"}, "neighbours_ang": "4 Ge at 2.558", "move_off_the_site_ang": 0.01, "bader_charge_e": 0.4, "gap_on_a_mesh_that_misses_the_band_edges_eV": 0.77}}, {"height_ang": -5.33, "segregation_energy_eV": {"r2SCAN": 0.003}, "r2SCAN": {"without_the_guest": {"stacking": "cubic", "neighbours_ang": "4 Ge at 2.459"}, "neighbours_ang": "3 Ge at 2.558, 1 Ge at 2.562", "move_off_the_site_ang": 0.0, "bader_charge_e": 0.4, "gap_on_a_mesh_that_misses_the_band_edges_eV": 0.77}}, {"height_ang": -7.79, "role": "the reference", "stands_at_eV": 0.0, "r2SCAN": {"without_the_guest": {"stacking": "cubic", "neighbours_ang": "4 Ge at 2.459"}, "neighbours_ang": "3 Ge at 2.559, 1 Ge at 2.563", "move_off_the_site_ang": 0.0, "bader_charge_e": 0.4, "gap_on_a_mesh_that_misses_the_band_edges_eV": 0.79}}], "clean_fault_r2SCAN": {"energy_mJ_per_m2": 33.8, "expansion_along_the_normal_ang": 0.009, "volume_for_each_site_ang3": 22.92}, "perfect_crystal_r2SCAN": {"space_group": "Fd-3m (227)", "unstrained_cell_to_which_the_indices_refer": {"a_ang": 5.68, "b_ang": 5.68, "c_ang": 5.68, "alpha": 90.0, "beta": 90.0, "gamma": 90.0}, "bulk_modulus_at_fixed_shape_and_sites_GPa": 73, "unstrained_gap_on_its_own_denser_mesh_eV": 0.37}, "structures_r2SCAN": {"about": "The atoms are those nearest the guest, in Å from it, with z along the fault's normal.", "cell_ang": [[12.049, -6.957, 0.0], [0.0, 13.913, 0.0], [0.0, 0.0, 32.812]], "at_a_height_of_-1.24_ang": ["In 0.000 0.000 0.000", "Ge 2.088 1.206 -0.866", "Ge -0.001 -2.412 -0.866", "Ge -2.090 1.205 -0.866", "Ge -0.001 0.000 2.578", "Ge 2.002 -3.516 -0.029", "Ge -2.044 3.492 -0.029", "Ge 4.047 0.025 -0.029", "Ge 2.045 3.493 -0.029", "Ge -2.003 -3.517 -0.028", "Ge -4.048 0.024 -0.029", "Ge 2.040 1.178 -3.302", "Ge 0.000 -2.356 -3.302", "Ge -2.040 1.178 -3.302", "Ge 2.008 1.160 3.329", "Ge -0.002 -2.320 3.329", "Ge -2.010 1.160 3.329"], "at_the_reference": ["In 0.000 0.000 0.000", "Ge 2.089 1.206 -0.851", "Ge -0.001 -2.413 -0.852", "Ge -2.090 1.206 -0.852", "Ge 0.000 0.000 2.563", "Ge -2.008 -1.160 3.312", "Ge 2.009 -1.160 3.312", "Ge 0.001 2.320 3.312", "Ge 2.004 -3.514 -0.016", "Ge -2.041 3.493 -0.016", "Ge 2.040 1.178 -3.290", "Ge 2.041 3.493 -0.015", "Ge 4.046 0.021 -0.016", "Ge -2.004 -3.515 -0.016", "Ge -4.046 0.021 -0.016", "Ge 0.000 -2.356 -3.290", "Ge -2.041 1.178 -3.290"]}, "run_times": ["r²SCAN relaxation of the perfect crystal, in VASP (2 atoms): 169 s on 16 vCPUs (AMD EPYC).", "r²SCAN relaxation of a fault, with single points of it and of the perfect crystal, in VASP (20 atoms): 282 s on 32 vCPUs (AMD EPYC).", "a search of a guest's sites and forms on the learned potential PET-MAD (240 atoms): 68 s on 16 vCPUs (Intel Xeon).", "r²SCAN runs of the wide cell without a guest, in VASP, 2 runs (240 atoms): 806 to 3,998 s each on 32 vCPUs (AMD EPYC).", "r²SCAN relaxation and single point of a guest at one site, in VASP, 5 runs (240 atoms): 1,851 to 3,704 s each on 32 vCPUs (AMD EPYC).", "HSE06 single points on r²SCAN's structures, in VASP, 3 runs (240 atoms): 4,280 to 5,410 s each on 32 vCPUs (AMD EPYC).", "PBEsol search for the perfect crystal's volume, in VASP (2 atoms): 15 s on 16 vCPUs (AMD EPYC).", "PBEsol single points on r²SCAN's structures, in VASP, 3 runs (240 atoms): 320 to 539 s each on 32 vCPUs (AMD EPYC)."]}